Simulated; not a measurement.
{"formula": "TaRh6Sn", "space_group": "P4/mmm", "property": "plasma frequency and Fermi velocity", "method": {"name": "r²SCAN", "program": "The DFT code and BoltzTraP2 26.3.1", "known_error": "In our tests on 28 metals, its plasma frequencies missed the measured ones by 13% in the median and were mostly too high, most of all in the magnets Fe and FeSn, at 1.7 and 2.6 times the measured."}, "notes": ["BoltzTraP2 interpolated the bands from 405 irreducible k-points. The sums over the Fermi surface are at 300 K, without spin–orbit coupling. The plasma frequency is Drude's, unscreened. All electrons are taken to have one mean free path λ, which isn't calculated. Correlations that make electrons heavier are left out."], "values": {"plasma_frequency_eV": 4.62, "rms_fermi_velocity_1e5_m_per_s": 4.78, "resistivity_times_mean_free_path_1e-16_ohm_m2": 11.6, "lowest_plasma_frequency_eV": 3.99, "highest_plasma_frequency_eV": 4.9, "resistivity_times_mean_free_path_along_best_axis_1e-16_ohm_m2": 10.4, "resistivity_times_mean_free_path_along_worst_axis_1e-16_ohm_m2": 15.3}, "structure": {"cell": {"a": 3.896, "c": 7.789}, "sites": [["Ta", "1a", 0, 0, 0], ["Rh", "1c", 0.5, 0.5, 0], ["Rh", "1d", 0.5, 0.5, 0.5], ["Rh", "4i", 0, 0.5, 0.2418], ["Sn", "1b", 0, 0, 0.5]], "relaxed_in": "r²SCAN", "starting_structure": "a guess, made by putting other elements into another crystal's structure, and relaxing or resizing it with learned potentials"}, "ground_state": {"method": "r²SCAN", "program": "dft", "energy_above_hull_meV_per_atom": 0, "magnetic_order": "none"}, "notes_on_the_results": {"notes": ["The plasma frequency is 4.90 eV in the ab plane and 3.99 along c, with a root mean square of 4.62. On their own k-mesh, these sums have 0.53 states per eV and atom at the Fermi level.", "The resistivity times λ is 10.4 × 10⁻¹⁶ Ω m² in the ab plane and 15.3 along c, with a harmonic mean of 11.6."]}, "run_times": {"this_property": ["r²SCAN single point with band energies, 2 runs (8 atoms, 384 k-points): 20 s (bands at 72 k-points) and 24 s (bands at 175 k-points) on 4 vCPUs (AMD EPYC).", "r²SCAN single point with band energies, 3 runs (8 atoms, 384 k-points): from 9 s (bands at 405 k-points) to 17 s (bands at 320 k-points) on 16 vCPUs (AMD EPYC), summing to 38 s.", "BoltzTraP2, band interpolation and Boltzmann transport, 3 runs (8 atoms, 10 bands): from 5 s (72 irreducible k-points) to 6 s (405 irreducible k-points) on 4 vCPUs (AMD EPYC), summing to 16 s.", "Together these used 14 vCPU-minutes."]}}